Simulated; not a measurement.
{"reaction": "WOF4 + Al(N(CH3)2)3 → WO(N(CH3)2)F3 + Al(N(CH3)2)2F", "what": "Exchange of ligands in the gas: F on W changes places with N(CH3)2 on the Al of Al(N(CH3)2)3.", "about": "One reaction of two uncharged molecules in the gas. The first is a precursor for atomic layer or chemical vapour deposition, a fragment of one or the product of its earlier exchanges, and the other a co-reactant, etchant, by-product or radical that it may meet. Such reactions run where doses overlap, and are only analogues of those on a surface. The reaction was listed by rule, so the same pair may react faster in another way, and its molecules may never have been made. Each is taken as a monomer, though some, such as BH3 and many of Al's, dimerise. Formulas show which atoms are joined, and no multiple bonds.", "method": {"program": "PySCF 2.15.1, in Gaussian basis sets with density fitting. Elements beyond Kr have scalar-relativistic core potentials, and lighter ones no relativity.", "search": "The learned potential OrbMol-v2 searched each molecule's shapes, conformers and spins. It sought the path from random guesses with the bonds half made, and by drawing the free molecules together, and followed each saddle down on both sides. Isomers of one complex are taken to interconvert freely.", "structures": "The lowest few forms of each molecule and the lowest path's saddles were relaxed in ωB97X-D3(BJ), in def2-TZVP with def2-SVP on C and H. So were that path's intermediates, and the reactants' complex and the deepest one where the potential binds them by over 34 kJ/mol, in one whole spin. That functional also gave the harmonic vibrations (by finite differences), the dipoles, the Mayer bond orders and the Hirshfeld charges, whose free atoms are spherical, spin-restricted Hartree–Fock ones.", "energies": "Single points on those structures in def2-TZVPD, with no counterpoise correction. ωB97M-V is the main method, and each molecule has the spin that is lowest in it. Open shells are unrestricted, and so is a singlet saddle, pair's complex or molecule with a partly filled d shell, where ωB97X-D3(BJ) finds that lower. Those states were tested for stability only in that functional, from which the others start. The d⁰ molecules of Cr, Ru and Os were tested too, unless a doubt says otherwise, but are taken as open shells only where all four functionals prefer that by 8 kJ/mol or more, since exact exchange favours it. Other singlet molecules are restricted and untested. r²SCAN has no exact exchange, and usually puts barriers too low. Spin–orbit coupling is left out, but for the levels of free O, OH and halogen atoms, which are from separate first-order PBE0 runs in our DFT code.", "thermal_terms": "Ideal gases at 1 bar, of rigid rotors with unscaled harmonic vibrations, each in one conformer. The entropy of modes under about 100 cm⁻¹ is damped by Grimme's formula. All the methods share these terms.", "rates": "Transition-state theory from the free reactants over each saddle, with Eckart's tunnelling. That is in series with their meeting, as hard spheres 5 Å across, and with the products' parting, by detailed balance with such a meeting (or for a single product, with its falling apart at kT/h). They're forward rates, in the limit of high pressure, with any complex in a steady state. An error of 10 kJ/mol changes one eightfold at 300 °C. The shared entropies' error can be tenfold too, and isn't in the spread."}, "known_errors": ["Against measurements on small molecules, ωB97M-V missed three of our five marks. Its reaction enthalpies are off by 7 kJ/mol on average (8%) in 27 cases with no transition metal, which passed, and by 20 (24%) in 14 with one, which missed. Its 16 rates of abstraction are off threefold on average, which passed. Its 12 other rates are off twentyfold, and their changes between like cases by 106%, which missed. The worst are its only two of transition metals: Ti(NMe2)4 with NH3 is ten million times too slow, for no known reason, and Fe(CO)4 with H2, which changes spin, 20,000 times too fast. Its 20 activation energies are off by 7 kJ/mol (42%), which missed. In that order CCSD(T), which lacks that Ti case, is off by 6%, 16%, elevenfold, eightfold and 21%. Four more cases have no calculated rate. Nearly all the rates are of silanes and germanes, and none is of Mo, W, Ru, Rh or Ir, nor of an exchange between centres, a silylation, an addition to an oxo or a transfer of O.", "In 47 random cases with a rate, most of them small, a separate search from other random starts gave one over ten times higher in 1 (2%), by 300,000 times, and over ten times lower in 2.", "DFT refines only the potential's lowest saddle for a stage, unless that fails. "], "molecules": {"WOF4": {"spin": "singlet", "reacting_bonds": ["W–F 1.85 Å, order 1.02"], "charges_e": ["W +1.01"], "dipole_D": 0.39, "symmetry_number": 4}, "Al(N(CH3)2)3": {"spin": "singlet", "reacting_bonds": ["Al–N 1.78 Å, order 1.11"], "charges_e": ["Al +0.58"], "dipole_D": 0.0, "symmetry_number": 6}, "WO(N(CH3)2)F3": {"spin": "singlet", "reacting_bonds": ["W–N 1.90 Å, order 1.28"], "charges_e": ["W +0.88"], "dipole_D": 5.59, "symmetry_number": 1}, "Al(N(CH3)2)2F": {"spin": "singlet", "reacting_bonds": ["Al–F 1.66 Å, order 1.05"], "charges_e": ["Al +0.64"], "dipole_D": 2.02, "symmetry_number": 2}}, "reaction_enthalpy_at_298_K_kJ_mol": {"ωB97M-V": -74.4, "PW6B95-D3(BJ)": -82.6, "PBE0-D3(BJ)": -81.2, "r²SCAN-D4": -76.2, "range": "8.2 kJ/mol, 10% of their mean size", "signs": "agree"}, "of_which_zero_point_kJ_mol": 0.1, "reaction_entropy_at_298_K_J_mol_K": 33.5, "ωB97M-V_reaction_free_energy_at_1_bar_kJ_mol": {"100 °C": -86.5, "200 °C": -89.2, "300 °C": -91.8, "400 °C": -94.4}, "paths": [{"whole_spin": "singlet", "tries": 100, "path": "The lowest found. A lower one may exist.", "stages": [{"no_barrier": "On the potential the free reactants can fall together into an intermediate with both the old and the new bonds with no barrier. ωB97X-D3(BJ) single points at 17 places on that approach, from +3 to -212 kJ/mol over those molecules in their lowest spins, show none over 4 kJ/mol, though one between two of them wouldn't show, and that functional and basis tend to bind more than ωB97M-V does."}, {"no_barrier": "On the potential the free products can fall together into an intermediate with both the old and the new bonds with no barrier. ωB97X-D3(BJ) single points at 24 places on that approach, from +5 to -127 kJ/mol over those molecules in their lowest spins, show none over 4 kJ/mol, though one between two of them wouldn't show, and that functional and basis tend to bind more than ωB97M-V does."}], "lowest_complexes_found": [{"what": "the products' complex", "enthalpy_over_the_free_reactants_at_298_K_kJ_mol": {"ωB97M-V": -229.4, "PW6B95-D3(BJ)": -224.2, "PBE0-D3(BJ)": -216.8, "r²SCAN-D4": -218.1, "range": "12.6 kJ/mol, 6% of their mean size", "signs": "agree"}, "entropy_at_298_K_J_mol_K": -204.7, "parting": ["W–F 4.14 Å, order 0.00", "Al–N 1.95 Å, order 0.61"], "forming": ["W–N 2.14 Å, order 0.70", "Al–F 1.67 Å, order 1.11"], "other_bonds_between_the_two": ["W–N 2.14 Å, order 0.70"], "charge_on_the_first_reactants_atoms_e": -0.34}, {"what": "an intermediate with both the old and the new bonds", "enthalpy_over_the_free_reactants_at_298_K_kJ_mol": {"ωB97M-V": -187.3, "PW6B95-D3(BJ)": -181.0, "PBE0-D3(BJ)": -173.8, "r²SCAN-D4": -178.1, "range": "13.5 kJ/mol, 7% of their mean size", "signs": "agree"}, "entropy_at_298_K_J_mol_K": -187.2, "parting": ["W–F 2.20 Å, order 0.31", "Al–N 2.01 Å, order 0.54"], "forming": ["W–N 2.12 Å, order 0.75", "Al–F 1.78 Å, order 0.67"], "charge_on_the_first_reactants_atoms_e": -0.08}, {"what": "the reactants' complex", "enthalpy_over_the_free_reactants_at_298_K_kJ_mol": {"ωB97M-V": -138.5, "PW6B95-D3(BJ)": -136.1, "PBE0-D3(BJ)": -132.2, "r²SCAN-D4": -140.6, "range": "8.4 kJ/mol, 6% of their mean size", "signs": "agree"}, "entropy_at_298_K_J_mol_K": -183.2, "parting": ["W–F 1.85 Å, order 1.05", "Al–N 1.97 Å, order 0.56"], "forming": ["W–N 2.16 Å, order 0.73", "Al–F 3.52 Å, order 0.00"], "other_bonds_between_the_two": ["O–Al 1.88 Å, order 0.59"], "charge_on_the_first_reactants_atoms_e": -0.08}]}], "rates": {"no_saddle": "The methods enter only by the reaction's free energy, so their agreement says nothing of the rate's error.", "°C": [100, 200, 300, 400], "log10_rate_constant_cm3_per_molecule_and_s": {"hard spheres": [-9.7, -9.6, -9.6, -9.5]}, "ωB97M-V_log10_chance_per_collision": [0.0, 0.0, 0.0, 0.0], "ωB97M-V_limited_at_300_°C_by": "the reactants' meeting, so this is only a ceiling, and the need to line up can make the real rate far lower"}, "doubts": ["Some of these results are doubtful; see the notes after them."], "notes_on_the_results": {"doubts": ["At 100 °C and 1 bar a complex's free energy in ωB97M-V is 67 kJ/mol under both the free reactants' and the products'. So once collisions have cooled it the pair can be held there, and the products may come far more slowly than this rate, which counts only free reactants."]}, "run_times": ["search over shapes, conformers and spins, with the learned potential OrbMol-v2, 3 runs (6 to 20 atoms): 18 to 49 s each on 4 vCPUs (AMD EPYC, Intel Xeon).", "ωB97X-D3(BJ) relaxations and vibrations, and single points in four functionals, in PySCF, 3 runs (6 to 20 atoms): 185 to 1,058 s each on 8 vCPUs (AMD EPYC, Intel Xeon).", "search over shapes, conformers and spins, with the learned potential OrbMol-v2 (28 atoms): 123 s on 16 vCPUs (AMD EPYC).", "ωB97X-D3(BJ) relaxations and vibrations, and single points in four functionals, in PySCF (28 atoms): 1,302 s on 16 vCPUs (AMD EPYC).", "search for a reaction's path, with the learned potential OrbMol-v2 (34 atoms): 2,040 s on 16 vCPUs (AMD EPYC).", "ωB97X-D3(BJ) single points along a path, in PySCF, 2 runs (34 atoms): 1,612 to 2,165 s each on 32 vCPUs (AMD EPYC).", "ωB97X-D3(BJ) relaxation of a complex, its vibrations, and single points in four functionals, in PySCF, 3 runs (34 atoms): 5,020 to 7,530 s each on 32 vCPUs (AMD EPYC)."]}